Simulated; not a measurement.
{"material": "amorphous Sr₄₀Si₃₈Al₂₂ oxide", "family": "silicate, aluminate and oxynitride glasses", "design": {"Al": 22, "Mg": 0, "Sr": 40, "La": 0, "Y": 0, "Sc": 0, "Ta": 0, "Ti": 0, "nitrogen": 0}, "nominal_atomic_percent": {"Sr": 16.06, "Si": 15.26, "Al": 8.84, "O": 59.84}, "method": "One small cell of this glass, which a learned potential quenched from the melt. r²SCAN in the DFT code relaxed the atoms without spin, in a cell whose volume the potential had set, and HSE06 was run on the result. A gap lies between a cell's highest filled and lowest empty levels at Γ, so tail and defect states count. The formation energy is from the elements' crystals and O₂ and N₂ molecules, with no correction. The quench is many orders of magnitude faster than any real melt's, and the glass has no hydrogen or pores, so a deposited film may be denser or lighter. This composition may crystallise or unmix when it is really melted.", "check_against_measurements": "None of these values has been checked against measurements.", "atoms_in_the_cell": {"Al": 6, "O": 48, "Si": 13, "Sr": 13}, "shows_crystalline_order": false, "formation_energy_ev_per_atom": -3.158, "r2scan_gap_ev": 4.472, "hse06_gap_ev": 5.543, "relaxation": {"converged": true, "steps": 6, "energy_change_ev": -0.072, "largest_force_left_ev_per_angstrom": 0.046}, "structure_from_the_learned_potential": {"cubic_cell_side_angstrom": 10.616, "positions_angstrom": {"Al": [[6.509, 4.211, 9.2], [6.398, 6.131, 0.41], [8.939, 7.64, 1.985], [7.959, 3.354, 1.214], [9.745, 2.5, 6.802], [3.841, 4.452, 8.579]], "O": [[6.37, 2.275, 9.272], [3.314, 0.197, 5.512], [10.461, 3.897, 3.482], [0.805, 2.454, 6.245], [3.742, 0.006, 8.023], [8.994, 6.9, 6.222], [7.758, 7.038, 0.905], [5.963, 10.442, 10.31], [1.327, 8.896, 1.3], [9.225, 0.81, 6.877], [4.972, 4.728, 4.314], [3.466, 3.587, 2.279], [8.816, 3.373, 5.558], [10.112, 2.74, 8.524], [2.834, 3.356, 7.591], [2.312, 0.742, 3.168], [4.592, 2.005, 4.111], [10.423, 5.449, 9.117], [2.034, 7.321, 3.37], [2.556, 1.987, 0.307], [10.488, 6.798, 1.977], [5.388, 4.208, 7.764], [5.012, 1.86, 1.074], [2.69, 3.53, 4.845], [4.18, 3.872, 10.199], [8.572, 7.416, 3.681], [8.526, 9.428, 5.281], [7.9, 3.374, 2.983], [3.307, 6.029, 9.09], [3.632, 8.321, 6.576], [0.218, 0.403, 0.118], [9.445, 3.584, 0.277], [8.156, 4.319, 8.546], [10.295, 8.679, 9.704], [2.197, 6.443, 0.809], [1.409, 9.777, 7.047], [1.354, 5.207, 6.402], [3.507, 8.357, 10.073], [6.76, 4.372, 0.45], [4.788, 6.56, 0.917], [9.487, 1.451, 3.746], [7.613, 9.566, 7.809], [6.351, 6.181, 9.262], [6.545, 7.483, 5.434], [4.685, 10.084, 3.281], [7.545, 1.629, 0.887], [6.772, 0.687, 5.833], [9.336, 9.309, 1.521]], "Si": [[3.522, 6.822, 10.538], [3.988, 3.563, 3.858], [10.603, 9.45, 0.481], [9.197, 3.044, 3.957], [7.948, 10.434, 6.48], [3.706, 0.572, 3.955], [3.015, 9.795, 6.81], [1.889, 3.711, 6.259], [9.6, 4.101, 9.325], [6.163, 1.377, 0.001], [1.39, 7.34, 1.901], [3.769, 2.916, 0.794], [8.107, 7.805, 5.194]], "Sr": [[5.354, 8.654, 8.501], [0.109, 6.024, 4.473], [1.59, 1.252, 8.764], [1.371, 7.171, 8.086], [3.556, 10.217, 0.963], [8.694, 0.445, 9.474], [4.345, 7.432, 4.291], [5.027, 1.806, 7.007], [8.618, 7.108, 8.807], [0.709, 2.217, 1.857], [0.49, 0.124, 4.968], [7.051, 0.677, 3.332], [6.861, 5.029, 5.935]]}}, "structure_relaxed_by_dft": {"cubic_cell_side_angstrom": 10.616, "positions_angstrom": {"Al": [[6.485, 4.232, 9.228], [6.382, 6.151, 0.418], [8.942, 7.64, 1.976], [7.94, 3.363, 1.242], [9.748, 2.494, 6.798], [3.839, 4.461, 8.577]], "O": [[6.369, 2.291, 9.292], [3.257, 0.198, 5.478], [10.464, 3.883, 3.502], [0.812, 2.447, 6.241], [3.721, 0.035, 7.999], [8.985, 6.879, 6.213], [7.749, 7.059, 0.897], [5.988, 10.446, 10.295], [1.339, 8.893, 1.305], [9.237, 0.802, 6.894], [5.005, 4.697, 4.311], [3.49, 3.594, 2.27], [8.806, 3.367, 5.568], [10.088, 2.74, 8.525], [2.834, 3.358, 7.59], [2.322, 0.753, 3.119], [4.608, 1.981, 4.08], [10.433, 5.428, 9.162], [2.064, 7.324, 3.357], [2.525, 2.05, 0.273], [10.491, 6.797, 1.984], [5.389, 4.214, 7.763], [4.968, 1.836, 1.039], [2.712, 3.513, 4.851], [4.225, 3.892, 10.194], [8.574, 7.442, 3.677], [8.543, 9.417, 5.308], [7.907, 3.37, 3.011], [3.322, 6.044, 9.075], [3.666, 8.356, 6.567], [0.248, 0.385, 0.097], [9.423, 3.552, 0.291], [8.14, 4.363, 8.588], [10.325, 8.64, 9.705], [2.176, 6.46, 0.773], [1.41, 9.745, 7.026], [1.345, 5.201, 6.384], [3.486, 8.37, 10.047], [6.758, 4.393, 0.471], [4.771, 6.586, 0.917], [9.481, 1.44, 3.773], [7.626, 9.555, 7.824], [6.329, 6.191, 9.274], [6.55, 7.478, 5.416], [4.673, 10.065, 3.283], [7.518, 1.632, 0.924], [6.783, 0.667, 5.856], [9.349, 9.303, 1.49]], "Si": [[3.513, 6.836, 10.532], [4.006, 3.545, 3.854], [0.011, 9.436, 0.466], [9.203, 3.03, 3.973], [7.968, 10.419, 6.503], [3.695, 0.561, 3.934], [3.008, 9.803, 6.798], [1.892, 3.711, 6.255], [9.583, 4.096, 9.347], [6.164, 1.377, 0.007], [1.392, 7.333, 1.898], [3.768, 2.935, 0.78], [8.114, 7.798, 5.193]], "Sr": [[5.352, 8.653, 8.488], [0.115, 6.033, 4.449], [1.584, 1.262, 8.732], [1.339, 7.163, 8.161], [3.539, 10.218, 0.958], [8.688, 0.419, 9.5], [4.35, 7.459, 4.306], [5.044, 1.821, 7.015], [8.611, 7.073, 8.835], [0.705, 2.256, 1.841], [0.503, 0.081, 4.928], [7.038, 0.671, 3.361], [6.879, 5.044, 5.938]]}}, "run_times": ["a learned potential's quench at 7 K/ps in LAMMPS, 4 melts to a run, 4 runs (398 to 401 atoms): 3,312 to 3,410 s each on 4 vCPUs (AMD EPYC).", "a learned potential's quench of 6 small cells in LAMMPS (82 atoms): 180 s on 4 vCPUs (AMD EPYC).", "r²SCAN relaxation, 6 runs (77 to 82 atoms): 24 to 38 s each on 16 vCPUs (AMD EPYC, Intel Xeon).", "r²SCAN single point, 6 runs (77 to 82 atoms): 7 to 12 s each on 16 vCPUs (AMD EPYC, Intel Xeon).", "HSE06 single point, 6 runs (77 to 82 atoms): 16 to 39 s each on 16 vCPUs (AMD EPYC, Intel Xeon)."]}